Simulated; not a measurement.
{"material": "Pm-3m KMnF₃(110) on Pnma GdScO₃(001)", "family": "junctions of semiconductors and insulators", "design": {"substrate": "GdScO3", "film": "KMnF3", "fit": 1}, "method": "One abrupt interface between two stoichiometric slabs in vacuum, at 0 K, with the film strained to the substrate. Indices are on the axes of each space group's standard setting. Each crystal was relaxed beforehand in r²SCAN+rVV10 in VASP. The learned potential PET-MAD ranked its faces and endings, and with D3 chose the arrangement, and but for magnetic metals and some other magnets set the film's thinning and inner displacements and each slab's far face, which DFT holds as they are. r²SCAN+rVV10 in our DFT code (PAW, 480 eV, dipole correction) relaxed up to 6 Å on each side of the interface, and the same atoms of each slab alone, for up to three pairs of endings. The values are those of the pair with the highest work of separation less the cost of its two cuts, which is the potential's less what the bare slabs gain in DFT. That pair's bare substrate is then looked up in a table, made once beforehand, of the slabs that this library's calculations relaxed for the same cut of that face. The lowest in the same cell and on the same k-mesh is taken, unless one on another mesh, or in a smaller cell that tiles this one, is clearly lower. Any with more paired anions is passed over. The table's slab is run as it stands, in this cell and on this k-mesh, and here it's 0.08 J/m² lower than the search's own. So the work of separation, the substrate's bare levels and the dipole are that slab's. The bare film is the search's own, and may not be its lowest. The field that carries the joined cell's band edges to the interface is still fitted with the search's own slab. Band edges are those of the unstrained bulk crystals in HSE06, plus any spin–orbit shift, lined up by the atoms' potentials in each slab's middle, and followed to the interface along any field there. The spin–orbit shifts of GdScO₃ are from r²SCAN in VASP.", "check_against_measurements": {"summary": "The valence offsets were compared with published measurements on 103 pairs, whatever face was measured, and the conduction offsets on 40, many of them derived from measured gaps. They were 0.91 and 0.93 eV off (root mean square). Half of the valence offsets were within 0.38 eV, but 19 missed by over 1 eV, and the worst by 3.9 eV. Sorted afterwards, those with a face that is said to be made neutral by a partly filled plane, or with a warning of a field, did no better than predicting no change, and those with a gap of over 6 eV were about 1.2 eV off. The work and the dipole are unchecked. About a fifth of the library was added after this comparison: most of its magnets, ordered alloys and semimetals, every crystal of over 24 atoms, and those with Pr, Nd or a noble gas.", "properties": {"valence offset": {"bar": "missed, with a mean error in a change of 0.92 eV, against a bar of 0.35 and 1.76 for predicting no change", "least_change_taken_as_resolved": "0.95 eV"}, "conduction offset": {"bar": "missed, with a mean error in a change of 0.70 eV, against a bar of 0.35 and 1.42 for predicting no change", "least_change_taken_as_resolved": "0.95 eV"}}}, "known_limit": "Where our DFT code holds a lanthanide's 4f shell in the core, it uses pslibrary's PAW files with an added f projector. That projector was set by agreement with VASP, so a repeat in VASP isn't wholly independent. Our DFT code often warns that a k-mesh, which is shifted off Γ, lacks the crystal's symmetry. For 107 bulk crystals with that warning, the HSE06 gaps were within 0.1 eV of VASP's. Its effect on the slabs is untested.", "warnings": ["HSE06 can miss a magnet's gap by over 1 eV. It makes those of iron(III)'s and chromium(III)'s oxides too wide, and those of manganese(II)'s compounds too narrow.", "The 4f electrons of Gd are held in the core, as for a trivalent atom, by pslibrary's PAW files with an added f projector that was set by agreement with VASP.", "Nothing tests how far the two crystals would react in time, or whether this interface could be grown. Other faces, endings or oxygen contents can give very different values."], "caution": "Some of these results are doubtful; see the notes after them.", "substrate": {"formula": "GdScO3", "space_group": "Pnma", "lattice_lengths_A": [5.74, 7.91, 5.451], "face": "(001)", "cells_in_the_ending": 1, "outer_planes_before_relaxing": "O₂, O at 0.4 Å, Gd₂Sc₂ at 1.0 Å, O at 1.7 Å", "on_the_relaxed_bare_face": "each element's outermost atom lies at a depth of 0.0 Å for O, 0.5 Å for Gd and 0.8 Å for Sc", "hse06_gap_eV": 6.28, "r2scan_rvv10_gap_without_spin_orbit_coupling_eV": 5.03, "spin_orbit_coupling_included": true, "bare_ionisation_energy_eV": 6.42, "bare_electron_affinity_eV": 0.15}, "film": {"formula": "KMnF3", "space_group": "Pm-3m", "lattice_lengths_A": [4.153, 4.153, 4.153], "face": "(110)", "cells_in_the_ending": 1, "outer_planes_before_relaxing": "F₂, K₂Mn₂F₂ at 1.5 Å, F₄ at 2.9 Å (the cut goes through a plane of F₄, and leaves it partly filled, with F₂)", "on_the_relaxed_bare_face": "each element's outermost atom lies at a depth of 0.0 Å for F, 1.1 Å for Mn and 1.1 Å for K", "space_group_note": "The group is that without the spins. The cell was relaxed in a magnetic order of lower symmetry.", "note": "The lattice lengths are the unstrained crystal's, and the bare levels the strained film's.", "hse06_gap_eV": 5.08, "r2scan_rvv10_gap_without_spin_orbit_coupling_eV": 3.21, "spin_orbit_coupling_included": false, "bare_ionisation_energy_eV": 7.01, "bare_electron_affinity_eV": 1.93}, "fit": "1 cell of KMnF₃(110) on 1 of GdScO₃(001), with [1-10] along [100], in 45.4 Å² and 140 atoms; the film is strained by −2.3% and −4.8% in the plane and +3.0% along its normal", "values": {"valence_offset_eV": 0.09, "conduction_offset_eV": -1.11, "work_of_separation_J_per_m2": 2.11, "shortest_distance_across_A": 2.02, "interface_dipole_eV": 0.67, "alignment": "between types I and II, as the two valence edges are nearly level"}, "standard_errors": {}, "definitions": {"valence_offset_eV": "The film's valence edge less the substrate's.", "conduction_offset_eV": "The film's conduction edge less the substrate's.", "work_of_separation_J_per_m2": "The energy to part the interface into two relaxed slabs, with the film still strained.", "shortest_distance_across_A": "The shortest distance between an atom of the substrate and one of the film.", "interface_dipole_eV": "How far joining raises the film's levels against the substrate's, from where a common vacuum level puts them."}, "search": ["the learned potential PET-MAD, with D3's dispersion, relaxed 32 placings, and has a work of separation of 2.35 J/m² for this one, against its own bare slabs", "GdScO₃ ends, before relaxing and in one cell of its face, in O₂, O at 0.4 Å, Gd₂Sc₂ at 1.0 Å, O at 1.7 Å", "KMnF₃ ends, before relaxing and in one cell of its face, in F₂, K₂Mn₂F₂ at 1.5 Å, F₄ at 2.9 Å (the cut goes through a plane of F₄, and leaves it partly filled, with F₂)", "the potential has no spin, and was given Y in place of Gd and Zn in place of Mn"], "other_endings": [], "bonding": "shortest distance across 2.02 Å (Mn–O, the film's atom first); contacts within 1.17 times their covalent radii and 0.7 Å of both atoms' shortest: Mn–O 4.4 per nm² at 2.02 Å, F–Sc 4.4 per nm² at 2.12 Å, F–Gd 6.6 per nm² at 2.36–2.51 Å, K–O 2.2 per nm² at 2.58 Å", "magnetism": ["bulk KMnF₃ is antiferromagnetic, with 4.6 µB on Mn, which came lowest from 4 collinear starts in VASP's r²SCAN before it was relaxed, by 16 meV for each magnetic atom; longer and non-collinear orders weren't tried, and the real crystal's may differ", "in our DFT code's spheres, which differ from VASP's, its magnetic atoms nearest the interface have 4.1 µB on Mn, against 4.0 µB on Mn at the bare face; inside the slab they have 4.0 µB on Mn", "KMnF₃'s cells are counted as magnetic ones, and its slab's moments needn't cancel", "with spins started as in the bulk, the joined cell has 0.0 µB, and its parts 0.0"], "moments_of_the_structures_atoms_bohr_magnetons": [0.0, 0.0, 0.0, -0.0, -0.0, -0.0, -0.0, 0.0, 0.0, 0.0, 0.0, 0.0, 0.0, -0.0, -0.0, -0.0, -0.0, 0.0, 0.0, 0.0, 0.0, 0.0, 0.0, -0.0, -0.0, -0.0, -0.0, 0.0, 0.0, 0.0, 0.0, 0.0, 0.0, -0.0, -0.0, -0.0, -0.0, 0.0, -0.0, 0.0, 0.0, 0.0, 0.0, -0.0, 0.0, -0.0, -0.0, 0.0, -0.0, 0.0, -0.0, 0.0, 0.0, -0.0, 0.0, -0.0, -0.0, 0.0, -0.0, 0.0, -0.0, 0.0, 0.0, 0.0, 0.01, -0.01, -0.0, 0.0, -0.05, 0.05, 0.06, -0.06, -0.0, 3.85, -0.0, -0.0, -3.85, -0.0, 0.01, -0.01, -0.01, 0.01, -0.0, 4.04, -0.0, 0.0, -4.04, 0.0, -0.0, -0.0, 0.0, 0.0, 0.0, 4.05, 0.0, -0.0, -4.05, -0.0, 0.0, 0.0, -0.0, -0.0, 0.0, 4.05, 0.0, -0.0, -4.05, -0.0, 0.0, 0.0, -0.0, -0.0, 0.0, 4.05, 0.0, -0.0, -4.05, -0.0, -0.0, -0.0, 0.0, 0.0, 0.0, 4.04, 0.0, -0.0, -4.04, -0.0, 0.0, -0.01, -0.0, 0.01, 0.0, 4.07, -0.0, -0.0, -4.07, -0.0, -0.03, 0.03], "structure": {"cell_A": [[5.74, 0.0, 0.0], [0.0, 7.91, 0.0], [0.0, 0.0, 51.84]], "symbols": "O O O Gd Sc Sc Gd O O O O O O Gd Sc Sc Gd O O O O O O Gd Sc Sc Gd O O O O O O Gd Sc Sc Gd O O O O O O Gd Sc Sc Gd O O O O O O Gd Sc Sc Gd O O O O O O Gd Sc Sc Gd O O O F F K Mn F K Mn F F F F F K Mn F K Mn F F F F F K Mn F K Mn F F F F F K Mn F K Mn F F F F F K Mn F K Mn F F F F F K Mn F K Mn F F F F F K Mn F K Mn F F F", "substrate_atoms": 70, "positions_from_the_learned_potential_A": [[2.09, 3.77, 6.61], [2.09, 0.19, 6.62], [0.33, 5.93, 6.87], [3.09, 1.98, 7.34], [0.23, 7.87, 7.39], [0.22, 4.0, 7.39], [2.61, 5.93, 7.39], [5.37, 1.98, 7.66], [4.08, 4.5, 8.46], [4.08, 7.36, 8.46], [1.09, 4.39, 9.14], [1.09, 7.46, 9.14], [2.53, 1.98, 9.41], [5.37, 5.93, 9.92], [2.91, 7.89, 10.09], [2.91, 3.97, 10.08], [0.37, 1.98, 10.2], [3.21, 5.93, 10.79], [4.62, 3.38, 11.13], [4.62, 0.58, 11.13], [1.76, 3.44, 11.74], [1.76, 0.51, 11.74], [0.3, 5.93, 12.1], [3.23, 1.98, 12.68], [0.0, 0.0, 12.78], [0.0, 3.95, 12.78], [2.51, 5.93, 12.88], [5.44, 1.98, 13.46], [3.98, 4.47, 13.82], [3.98, 7.4, 13.82], [1.11, 4.47, 14.47], [1.11, 7.4, 14.47], [2.57, 1.98, 14.83], [5.38, 5.93, 15.41], [2.87, 0.0, 15.51], [2.87, 3.95, 15.51], [0.36, 1.98, 15.61], [3.17, 5.93, 16.19], [4.63, 3.44, 16.55], [4.63, 0.51, 16.55], [1.76, 3.44, 17.19], [1.76, 0.51, 17.19], [0.3, 5.93, 17.55], [3.23, 1.98, 18.14], [0.0, 0.0, 18.23], [0.0, 3.95, 18.23], [2.51, 5.93, 18.33], [5.44, 1.98, 18.92], [3.98, 4.47, 19.28], [3.98, 7.4, 19.28], [1.13, 4.51, 19.88], [1.13, 7.35, 19.88], [2.54, 1.98, 20.22], [5.37, 5.93, 20.83], [2.85, 0.0, 20.94], [2.85, 3.95, 20.94], [0.37, 1.98, 21.08], [3.2, 5.93, 21.66], [4.64, 3.48, 21.89], [4.65, 0.47, 21.89], [1.75, 3.4, 22.58], [1.75, 0.55, 22.59], [0.33, 5.93, 22.97], [3.23, 1.98, 23.57], [5.68, 0.01, 23.6], [5.68, 3.94, 23.6], [2.58, 5.93, 23.76], [5.44, 1.98, 24.08], [3.87, 4.25, 24.58], [3.87, 7.61, 24.58], [4.53, 7.91, 45.23], [4.52, 3.95, 45.23], [0.02, 1.98, 44.14], [3.09, 7.91, 44.02], [2.73, 5.93, 44.13], [0.02, 5.93, 44.14], [3.09, 3.95, 44.02], [2.73, 1.97, 44.13], [1.52, 3.95, 42.77], [4.36, 3.95, 42.48], [1.52, 7.9, 42.77], [4.36, 7.91, 42.48], [3.02, 5.93, 41.17], [0.18, 3.95, 41.21], [0.21, 1.97, 41.2], [3.02, 1.97, 41.17], [0.19, 7.91, 41.21], [0.21, 5.93, 41.2], [4.49, 7.9, 39.77], [1.62, 7.9, 39.77], [4.49, 3.95, 39.77], [1.62, 3.95, 39.77], [0.18, 1.97, 38.26], [3.05, 7.9, 38.26], [3.05, 5.93, 38.26], [0.18, 5.93, 38.26], [3.05, 3.95, 38.26], [3.05, 1.97, 38.26], [1.62, 3.95, 36.75], [4.49, 3.95, 36.75], [1.62, 7.9, 36.75], [4.49, 7.9, 36.75], [3.05, 5.93, 35.24], [0.18, 3.95, 35.24], [0.18, 1.97, 35.24], [3.05, 1.97, 35.24], [0.18, 7.9, 35.24], [0.18, 5.93, 35.24], [4.49, 7.9, 33.72], [1.62, 7.9, 33.72], [4.49, 3.95, 33.72], [1.62, 3.95, 33.72], [0.18, 1.97, 32.21], [3.05, 7.9, 32.21], [3.05, 5.93, 32.21], [0.18, 5.93, 32.21], [3.05, 3.95, 32.21], [3.05, 1.97, 32.21], [1.62, 3.95, 30.7], [4.49, 3.95, 30.7], [1.62, 7.9, 30.7], [4.49, 7.9, 30.7], [3.02, 5.93, 29.38], [0.19, 3.93, 29.29], [0.16, 1.97, 29.36], [3.06, 1.97, 29.38], [0.19, 0.01, 29.29], [0.16, 5.93, 29.26], [4.47, 0.14, 27.79], [1.65, 0.13, 27.84], [4.47, 3.81, 27.79], [1.65, 3.82, 27.84], [0.2, 1.97, 26.61], [3.04, 7.87, 26.33], [2.94, 5.93, 26.74], [5.68, 5.93, 26.7], [3.04, 3.99, 26.33], [2.76, 1.98, 25.86], [1.24, 4.45, 25.16], [1.24, 7.41, 25.16]], "relaxed_positions_A": [[2.09, 3.77, 6.61], [2.09, 0.19, 6.62], [0.33, 5.93, 6.87], [3.09, 1.98, 7.34], [0.23, 7.87, 7.39], [0.22, 4.0, 7.39], [2.61, 5.93, 7.39], [5.37, 1.98, 7.66], [4.08, 4.5, 8.46], [4.08, 7.36, 8.46], [1.09, 4.39, 9.14], [1.09, 7.46, 9.14], [2.53, 1.98, 9.41], [5.37, 5.93, 9.92], [2.91, 7.89, 10.09], [2.91, 3.97, 10.08], [0.37, 1.98, 10.2], [3.21, 5.93, 10.79], [4.62, 3.38, 11.13], [4.62, 0.58, 11.13], [1.76, 3.44, 11.74], [1.76, 0.51, 11.74], [0.3, 5.93, 12.1], [3.23, 1.98, 12.68], [0.0, 0.0, 12.78], [0.0, 3.95, 12.78], [2.51, 5.93, 12.88], [5.44, 1.98, 13.46], [3.98, 4.47, 13.82], [3.98, 7.4, 13.82], [1.11, 4.47, 14.47], [1.11, 7.4, 14.47], [2.57, 1.98, 14.83], [5.38, 5.93, 15.41], [2.87, 0.0, 15.51], [2.87, 3.95, 15.51], [0.36, 1.98, 15.61], [3.17, 5.93, 16.19], [4.63, 3.44, 16.55], [4.63, 0.51, 16.55], [1.76, 3.44, 17.19], [1.76, 0.51, 17.19], [0.3, 5.93, 17.55], [3.23, 1.98, 18.14], [0.0, 0.0, 18.23], [0.0, 3.95, 18.23], [2.51, 5.93, 18.33], [5.44, 1.98, 18.92], [3.98, 4.47, 19.28], [3.98, 7.4, 19.28], [1.12, 4.48, 19.91], [1.12, 7.39, 19.91], [2.57, 1.98, 20.29], [5.38, 5.93, 20.86], [2.85, -0.0, 20.94], [2.85, 3.96, 20.94], [0.36, 1.98, 21.09], [3.17, 5.93, 21.63], [4.62, 3.48, 21.97], [4.62, 0.48, 21.97], [1.74, 3.45, 22.63], [1.74, 0.5, 22.63], [0.3, 5.93, 23.04], [3.25, 1.98, 23.56], [5.68, 0.01, 23.66], [5.68, 3.94, 23.66], [2.57, 5.93, 23.75], [5.47, 1.98, 24.17], [3.88, 4.28, 24.65], [3.88, 7.58, 24.65], [4.48, 7.91, 45.6], [4.48, 3.95, 45.6], [-0.02, 1.98, 44.51], [3.04, 7.91, 44.39], [2.68, 5.93, 44.5], [-0.02, 5.93, 44.51], [3.04, 3.95, 44.39], [2.68, 1.98, 44.5], [1.47, 3.95, 43.14], [4.32, 3.95, 42.85], [1.47, 7.9, 43.14], [4.32, 7.91, 42.85], [2.97, 5.93, 41.55], [0.14, 3.95, 41.58], [0.16, 1.97, 41.57], [2.97, 1.97, 41.54], [0.14, 7.91, 41.58], [0.16, 5.93, 41.57], [4.44, 7.91, 40.14], [1.57, 7.91, 40.14], [4.44, 3.95, 40.14], [1.57, 3.95, 40.14], [0.14, 1.97, 38.63], [3.01, 7.91, 38.63], [3.01, 5.93, 38.63], [0.14, 5.93, 38.63], [3.01, 3.95, 38.63], [3.01, 1.97, 38.63], [1.57, 3.95, 37.12], [4.44, 3.95, 37.12], [1.57, 7.91, 37.12], [4.44, 7.91, 37.12], [3.01, 5.93, 35.61], [0.14, 3.95, 35.61], [0.14, 1.97, 35.61], [3.01, 1.97, 35.61], [0.14, 7.91, 35.61], [0.14, 5.93, 35.61], [4.44, 7.91, 34.1], [1.57, 7.91, 34.1], [4.44, 3.95, 34.1], [1.57, 3.95, 34.1], [0.14, 1.97, 32.58], [3.01, 7.91, 32.58], [3.01, 5.93, 32.58], [0.14, 5.93, 32.58], [3.01, 3.95, 32.58], [3.01, 1.97, 32.58], [1.57, 3.95, 31.07], [4.44, 3.95, 31.07], [1.57, 7.91, 31.07], [4.44, 7.91, 31.07], [2.98, 5.93, 29.62], [0.15, 3.93, 29.54], [0.1, 1.97, 29.77], [3.02, 1.97, 29.64], [0.15, 0.02, 29.54], [0.1, 5.93, 29.46], [4.44, 0.2, 27.99], [1.64, 0.22, 28.08], [4.44, 3.75, 27.99], [1.64, 3.73, 28.08], [0.17, 1.98, 26.71], [3.0, 7.88, 26.44], [2.93, 5.93, 27.04], [5.63, 5.93, 26.82], [3.0, 3.98, 26.44], [2.67, 1.98, 25.85], [1.21, 4.47, 25.27], [1.21, 7.39, 25.27]], "largest_force_eV_per_A": 0.049}, "notes_on_the_results": {"warnings": ["In the slab of KMnF₃, the elements' potentials have shifted from the bulk's by amounts that differ by 0.29 eV, and their mean places its edges.", "KMnF₃'s bare levels, and so the dipole, are those of its partly filled plane, and may be far from a real surface's. So may the line-up, where the crystals hardly bond.", "The joined cell has rearranged, moving an atom of F in KMnF₃ by 2.6 Å, and another search could end elsewhere.", "The method joins the film to the table's slab again only where under 0.5 J/m² of work is left, so this joined cell is the search's own, and may not be the lowest. A lower one would have a higher work, and could have another line-up and dipole.", "The comparison with measurements had each search's own bare slabs and joined cell, so it doesn't test a work that is found this way."]}, "run_times": ["structure search with the learned potential PET-MAD and D3 (140 atoms): 636 s on 16 vCPUs (AMD EPYC).", "r²SCAN+rVV10 potentials and edges of a bulk crystal in our DFT code (20 atoms): 10 s on 16 vCPUs (AMD EPYC).", "HSE06 band edges of a bulk crystal in our DFT code (20 atoms): 62 s on 60 vCPUs (AMD EPYC).", "r²SCAN+rVV10 potentials and edges of a bulk crystal in our DFT code (10 atoms): 7 s on 16 vCPUs (AMD EPYC).", "HSE06 band edges of a bulk crystal in our DFT code (10 atoms): 36 s on 16 vCPUs (Intel Xeon).", "r²SCAN+rVV10 relaxation of a slab in our DFT code, 3 runs (70 to 140 atoms): 229 to 3,789 s each on 16 vCPUs (AMD EPYC).", "r²SCAN+rVV10 single point of a slab in our DFT code (140 atoms): 230 s on 60 vCPUs (AMD EPYC).", "r²SCAN+rVV10 single point of a slab in our DFT code (70 atoms): 102 s on 16 vCPUs (AMD EPYC).", "r²SCAN+rVV10 relaxation of a slab in our DFT code (70 atoms): 315 s on 16 vCPUs (AMD EPYC).", "r²SCAN+rVV10 single point of a slab in our DFT code (70 atoms): 218 s on 16 vCPUs (AMD EPYC).", "r²SCAN+rVV10 single point of the table's slab in our DFT code (70 atoms): 303 s on 16 vCPUs (AMD EPYC).", "HSE06 band edges of GdScO₃, at listed points and over the zone, in our DFT code (20 atoms): 14 s on 16 vCPUs (AMD EPYC).", "HSE06 band edges of KMnF₃, at listed points and over the zone, in our DFT code (10 atoms): 17 s on 16 vCPUs (AMD EPYC)."]}